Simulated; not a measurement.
{"material": "amorphous Si₅₃Mg₃₂Al₁₅ oxide", "family": "silicate, aluminate and oxynitride glasses", "design": {"Al": 15, "Mg": 32, "Sr": 0, "La": 0, "Y": 0, "Sc": 0, "Ta": 0, "Ti": 0, "nitrogen": 0}, "nominal_atomic_percent": {"Si": 20.34, "Mg": 12.28, "Al": 5.76, "O": 61.61}, "method": "One small cell of this glass, which a learned potential quenched from the melt. r²SCAN in the DFT code relaxed the atoms without spin, in a cell whose volume the potential had set, and HSE06 was run on the result. A gap lies between a cell's highest filled and lowest empty levels at Γ, so tail and defect states count. The formation energy is from the elements' crystals and O₂ and N₂ molecules, with no correction. The quench is many orders of magnitude faster than any real melt's, and the glass has no hydrogen or pores, so a deposited film may be denser or lighter. This composition may crystallise or unmix when it is really melted.", "check_against_measurements": "None of these values has been checked against measurements.", "atoms_in_the_cell": {"Al": 4, "Mg": 10, "O": 48, "Si": 16}, "shows_crystalline_order": false, "formation_energy_ev_per_atom": -2.937, "r2scan_gap_ev": 4.413, "hse06_gap_ev": 5.524, "relaxation": {"converged": true, "steps": 6, "energy_change_ev": -0.07, "largest_force_left_ev_per_angstrom": 0.03}, "structure_from_the_learned_potential": {"cubic_cell_side_angstrom": 10.095, "positions_angstrom": {"Al": [[5.519, 7.91, 2.28], [9.474, 7.471, 0.64], [1.006, 4.561, 8.98], [8.744, 6.235, 7.87]], "Mg": [[3.747, 4.68, 9.663], [5.705, 9.621, 4.713], [3.847, 7.084, 4.336], [5.221, 2.695, 1.477], [0.521, 10.058, 0.573], [7.429, 2.466, 3.973], [9.017, 5.172, 2.682], [0.768, 7.636, 3.33], [6.708, 5.817, 9.897], [9.825, 3.923, 6.067]], "O": [[8.813, 3.28, 2.41], [2.312, 0.104, 6.858], [9.797, 10.03, 6.436], [8.982, 7.474, 6.695], [0.204, 3.857, 0.239], [2.461, 3.673, 8.301], [0.911, 2.273, 6.686], [8.197, 0.774, 3.434], [2.06, 8.927, 4.616], [8.011, 3.299, 5.883], [3.336, 8.268, 9.384], [5.108, 6.325, 3.056], [5.346, 0.728, 7.215], [10.049, 4.913, 4.376], [5.622, 3.352, 6.899], [8.939, 8.96, 1.564], [8.857, 1.562, 0.366], [7.238, 9.33, 6.133], [5.325, 4.644, 0.872], [6.192, 1.589, 0.336], [9.13, 8.57, 4.282], [10.003, 5.006, 7.709], [5.763, 8.465, 8.188], [5.724, 1.495, 4.823], [2.185, 6.27, 3.936], [2.918, 1.104, 3.155], [4.882, 6.117, 8.904], [2.033, 3.611, 3.293], [7.591, 0.238, 8.587], [4.151, 8.808, 3.063], [6.012, 3.669, 3.12], [0.676, 8.146, 9.667], [7.292, 5.259, 7.65], [6.75, 8.729, 3.19], [3.32, 2.865, 1.134], [0.886, 1.807, 1.687], [8.438, 6.731, 9.53], [3.506, 2.301, 6.128], [7.641, 2.858, 8.541], [4.22, 8.43, 5.764], [5.62, 7.807, 0.588], [1.585, 9.122, 2.138], [7.32, 5.812, 1.923], [10.078, 6.553, 1.955], [2.043, 5.948, 9.363], [0.732, 0.718, 8.881], [2.004, 4.397, 5.788], [2.018, 7.675, 7.22]], "Si": [[7.499, 1.573, 9.547], [5.945, 5.078, 2.346], [2.328, 3.146, 6.772], [2.323, 2.38, 2.278], [2.691, 9.591, 3.177], [2.694, 8.796, 6.198], [0.85, 0.697, 7.331], [9.67, 2.716, 1.19], [4.848, 7.674, 9.253], [7.171, 3.705, 7.222], [8.274, 9.361, 3.017], [6.489, 9.742, 7.585], [1.567, 4.829, 4.252], [8.843, 8.843, 5.914], [1.966, 7.521, 8.891], [5.074, 1.99, 6.197]]}}, "structure_relaxed_by_dft": {"cubic_cell_side_angstrom": 10.095, "positions_angstrom": {"Al": [[5.502, 7.933, 2.262], [9.464, 7.485, 0.638], [0.974, 4.558, 8.989], [8.727, 6.229, 7.879]], "Mg": [[3.732, 4.695, 9.689], [5.708, 9.617, 4.719], [3.865, 7.057, 4.333], [5.224, 2.706, 1.475], [0.521, 10.084, 0.548], [7.431, 2.497, 3.969], [9.041, 5.177, 2.644], [0.78, 7.646, 3.315], [6.696, 5.796, 9.862], [9.833, 3.932, 6.053]], "O": [[8.821, 3.282, 2.417], [2.316, 0.103, 6.854], [9.804, 10.01, 6.454], [8.968, 7.458, 6.686], [0.173, 3.87, 0.256], [2.441, 3.673, 8.314], [0.918, 2.27, 6.675], [8.152, 0.784, 3.436], [2.039, 8.927, 4.607], [8.019, 3.332, 5.866], [3.32, 8.276, 9.36], [5.119, 6.338, 3.029], [5.366, 0.728, 7.262], [10.057, 4.928, 4.363], [5.649, 3.333, 6.912], [8.935, 8.977, 1.573], [8.878, 1.539, 0.388], [7.24, 9.348, 6.151], [5.325, 4.65, 0.857], [6.226, 1.626, 0.342], [9.116, 8.579, 4.28], [9.989, 5.004, 7.706], [5.767, 8.428, 8.166], [5.714, 1.483, 4.842], [2.195, 6.26, 3.935], [2.945, 1.105, 3.137], [4.851, 6.121, 8.899], [2.022, 3.608, 3.296], [7.597, 0.18, 8.646], [4.144, 8.819, 3.08], [6.017, 3.689, 3.11], [0.66, 8.171, 9.648], [7.284, 5.216, 7.731], [6.743, 8.72, 3.192], [3.32, 2.876, 1.14], [0.897, 1.798, 1.689], [8.432, 6.736, 9.532], [3.518, 2.3, 6.154], [7.699, 2.787, 8.5], [4.207, 8.426, 5.757], [5.602, 7.83, 0.573], [1.596, 9.119, 2.12], [7.339, 5.797, 1.89], [0.007, 6.569, 1.939], [2.009, 5.958, 9.375], [0.757, 0.748, 8.873], [1.994, 4.391, 5.797], [2.001, 7.678, 7.21]], "Si": [[7.528, 1.55, 9.557], [5.963, 5.086, 2.318], [2.332, 3.144, 6.785], [2.322, 2.383, 2.278], [2.681, 9.597, 3.171], [2.682, 8.793, 6.189], [0.857, 0.699, 7.326], [9.674, 2.706, 1.203], [4.826, 7.676, 9.246], [7.202, 3.679, 7.228], [8.26, 9.378, 3.014], [6.498, 9.727, 7.616], [1.565, 4.824, 4.258], [8.835, 8.835, 5.917], [1.946, 7.527, 8.888], [5.092, 1.973, 6.233]]}}, "run_times": ["a learned potential's quench at 7 K/ps in LAMMPS, 4 melts to a run, 4 runs (399 to 401 atoms): 3,606 to 3,972 s each on 4 vCPUs (AMD EPYC).", "a learned potential's quench of 6 small cells in LAMMPS (78 atoms): 315 s on 4 vCPUs (AMD EPYC).", "r²SCAN relaxation, 6 runs (78 to 81 atoms): 30 to 50 s each on 16 vCPUs (Intel Xeon).", "r²SCAN single point, 6 runs (78 to 81 atoms): 8 to 13 s each on 16 vCPUs (Intel Xeon).", "HSE06 single point, 6 runs (78 to 81 atoms): 18 to 32 s each on 16 vCPUs (Intel Xeon)."]}